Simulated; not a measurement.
{"subject": "a clean grain boundary", "material": "RuAl (CsCl type)", "boundary": "Σ13 (320)[001] symmetric tilt boundary", "method": "Plane-wave PAW DFT in our DFT code, at 0 K, without vibrations or spin–orbit coupling. The cell is a periodic bicrystal of 116 atoms, with two equivalent boundaries about 12 Å apart. r²SCAN relaxed its atoms (to 0.01 eV/Å, from a shaken start in place of the program's test for saddles) and its third vector, with the other two held at r²SCAN's bulk lattice. The boundary's energy is the bicrystal's excess over the perfect crystal, on the same k-points in the plane. The work of separation is the energy to part one boundary into two faces in the same repeat, so it has no plastic work and no larger reconstruction. The faces are as the cut leaves them, and may keep part of the boundary. r²SCAN relaxed the faces on a coarser mesh, and their energy is on the bicrystal's. The values in PBEsol and RPBE are single points on r²SCAN's structures, scaled evenly to each method's own bulk volume. The bicrystal's mesh has 56 k-points, a Gaussian smearing of 0.15 eV is extrapolated to none, and the smooth cutoff's middle is 450 eV in r²SCAN, 450 eV in PBEsol and 450 eV in RPBE. The search for lower electronic states was on for these energies.", "search": "Potentials only proposed the structures. 1,503 trials, many with annealing, varied the grains' slide and the boundary's number of atoms, in repeats of up to 2 coincidence cells, at the crystal's own composition. Most ran on the learned potential NEP89, and the learned potential PET-MAD ranked the best. The first two searches, which were independent, ended on the same energy. r²SCAN relaxed 5 candidates, and this is the lowest that ended soundly, or the simplest within 0.003 J/m² plus 0.7% of it. The cut is the weakest that the potential found among 94 flat and wavy ones, with the two weakest compared in r²SCAN.", "lab_check": "Our energies of conducting compounds' boundaries have no lab check, as we found no usable measurement.", "our_tests": "These are of samples from all our crystals. Of 62 boundaries searched again, about three times as long and from other seeds, 4 fell by 3 to 5% in energy and no other by over 1%. In 30, grains 1.7 times as thick changed the energy by 1.3% on average (at most 6.5%), and the excess volume by 0.03 Å (10% of its mean). Relaxing 13 again, with no symmetry and the program's own tolerances and test for saddles, left 12 within 0.5%, while one grain of the other transformed. On six, VASP's r²SCAN was within 3% of our DFT code's in the work of separation, and in the energy within 4%, or 0.003 J/m² for a twin of 0.02.", "doubts": ["Its work of separation is an upper bound, as a larger repeat or a further search may find a weaker cut.", "Some of these results are doubtful; see the notes after them."], "geometry": {"relation": "The upper grain is the lower one turned by 180° about the boundary's normal.", "disorientation_deg": 22.6, "lower_grain's_directions": {"x": "[001]", "y": "[2-30]"}, "r²SCAN_lattice_constants_A": [2.983, 2.983, 2.983], "in_series": ["symmetric tilt about [001], at 67.4° (the tilt angle, which is 0° on (100))"]}, "boundary_energy_J_m2": {"r²SCAN": 1.554, "PBEsol": 1.536, "RPBE": 1.378}, "work_of_separation_J_m2": {"r²SCAN": 3.46, "PBEsol": 3.74, "RPBE": 2.97}, "agreement": "The methods agree on the sign of the boundary's energy, and span 11% of r²SCAN's value. The methods agree on the sign of the work of separation, and span 22% of r²SCAN's value.", "r²SCAN_form": {"about": "A bond joins unlike atoms within 3.23 Å, so any between like atoms go uncounted. An atom is disturbed if its nearest shells, of twelve or more atoms, lie, as a root mean square, over a tenth of the shortest bond from their places in either grain. A hole's radius is the distance from its middle to the nearest nucleus. Counts are for one boundary.", "excess_volume_A3_per_A2": 0.25, "repeat_in_coincidence_cells": 2, "repeat's_area_A2": 64.2, "the_boundary's_plane_is": "no mirror or glide plane", "disturbed_atoms_per_nm2": 35.8, "net_bonds_missing_per_nm2": 9.4, "bonds_cut_in_separation_per_nm2": 32.7, "shortest_distances_A": {"bicrystal": {"Al–Al": 2.63, "Al–Ru": 2.4, "Ru–Ru": 2.57}, "bulk": {"Al–Al": 2.98, "Al–Ru": 2.58, "Ru–Ru": 2.98}}, "roomiest_hole's_radius_A": {"bicrystal": 2.12, "bulk": 1.67}}, "r²SCAN_sites": {"about": "The 12 most disturbed of the boundary's unlike sites, and then the bulk's.", "columns": ["element", "height_over_the_boundary_A", "in_each_repeat", "bonds", "shortest_bond_A", "mean_bond_A", "voronoi_volume_A3", "bader_charge_e", "moment_muB"], "rows": [["Ru", 0.53, 1, 6, 2.53, 2.84, 14.9, -0.75, 0.57], ["Al", 0.57, 1, 8, 2.55, 2.75, 15.2, 1.61, 0.0], ["Al", -0.66, 1, 6, 2.4, 2.42, 12.5, 2.1, 0.0], ["Al", -0.63, 1, 7, 2.4, 2.48, 12.5, 2.11, 0.0], ["Al", -2.07, 1, 6, 2.47, 2.55, 13.9, 1.84, 0.0], ["Al", -1.99, 1, 7, 2.51, 2.56, 13.8, 1.99, 0.0], ["Ru", -0.95, 2, 8, 2.6, 2.74, 15.6, -1.64, 0.12], ["Ru", 1.17, 2, 7, 2.4, 2.55, 13.0, -2.01, 0.0], ["Al", 1.69, 1, 9, 2.51, 2.74, 15.1, 1.92, 0.0], ["Ru", 2.6, 2, 7, 2.55, 2.63, 13.7, -1.67, 0.09], ["Al", -0.69, 1, 8, 2.62, 2.65, 14.5, 1.93, 0.0], ["Al", -0.71, 1, 8, 2.61, 2.66, 14.4, 1.94, 0.0], ["Ru", "bulk", null, 8, 2.58, 2.58, 13.3, -2.12, 0.0], ["Al", "bulk", null, 8, 2.58, 2.58, 13.3, 2.12, 0.0]]}, "r²SCAN_other_forms": [{"repeat_in_coincidence_cells": 1, "boundary_energy_J_m2": 1.578, "excess_volume_A3_per_A2": 0.31}, {"repeat_in_coincidence_cells": 2, "boundary_energy_J_m2": 1.607, "excess_volume_A3_per_A2": 0.28}], "r²SCAN_structure": {"about": "The relaxed bicrystal, in Cartesian Å. One boundary lies at z = 12.25, and the other at about 0.", "cell": [[5.966, 0.0, 0.0], [0.0, 10.755, 0.0], [0.0, 0.0, 24.49]], "atoms": ["Ru 2.98 7.41 0.53", "Al 0.00 7.30 0.57", "Ru 4.51 9.43 1.17", "Ru 1.46 9.43 1.17", "Al 2.98 0.88 1.40", "Al 0.00 0.92 1.41", "Ru 1.50 3.01 1.50", "Ru 4.47 3.01 1.50", "Al 2.98 5.03 1.69", "Al 0.00 4.97 1.88", "Ru 4.46 7.01 2.60", "Ru 1.51 7.01 2.60", "Al 2.98 9.13 3.17", "Al 0.00 9.13 3.19", "Ru 4.47 0.50 3.41", "Ru 1.50 0.50 3.41", "Al 2.98 2.62 3.65", "Al 0.00 2.62 3.66", "Ru 1.50 4.70 4.04", "Ru 4.47 4.70 4.04", "Al 2.98 6.69 4.76", "Al 0.00 6.69 4.79", "Ru 4.47 8.73 5.15", "Ru 1.50 8.73 5.15", "Al 0.00 0.09 5.45", "Al 2.98 0.09 5.46", "Ru 1.49 2.20 5.75", "Ru 4.48 2.20 5.75", "Al 2.98 4.24 6.13", "Al 0.00 4.24 6.14", "Ru 1.50 6.25 6.83", "Ru 4.47 6.25 6.83", "Al 0.00 8.31 7.23", "Al 2.98 8.31 7.24", "Ru 4.48 10.42 7.49", "Ru 1.49 10.42 7.49", "Al 2.98 1.79 7.76", "Al 0.00 1.79 7.77", "Ru 1.50 3.88 8.27", "Ru 4.46 3.88 8.27", "Al 0.00 5.87 9.01", "Al 2.98 5.88 9.05", "Ru 4.48 7.88 9.35", "Ru 1.49 7.88 9.35", "Al 0.00 9.98 9.49", "Al 2.98 9.97 9.50", "Ru 4.47 1.39 9.80", "Ru 1.50 1.39 9.80", "Al 0.00 3.44 10.18", "Al 2.98 3.45 10.25", "Ru 4.49 5.30 11.29", "Ru 1.47 5.30 11.29", "Al 2.98 7.46 11.53", "Al 0.00 7.45 11.56", "Ru 1.50 9.61 11.57", "Ru 4.47 9.61 11.57", "Al 0.00 0.82 11.58", "Al 2.98 0.87 11.62", "Ru 2.98 3.35 12.78", "Al 0.00 3.46 12.82", "Ru 1.46 1.32 13.42", "Ru 4.51 1.32 13.42", "Al 2.98 9.87 13.65", "Al 0.00 9.84 13.65", "Ru 4.47 7.75 13.75", "Ru 1.50 7.75 13.75", "Al 2.98 5.73 13.93", "Al 0.00 5.78 14.12", "Ru 1.51 3.75 14.85", "Ru 4.46 3.75 14.85", "Al 2.98 1.62 15.41", "Al 0.00 1.63 15.43", "Ru 1.50 10.26 15.66", "Ru 4.47 10.26 15.66", "Al 2.98 8.14 15.89", "Al 0.00 8.14 15.90", "Ru 4.47 6.06 16.28", "Ru 1.50 6.06 16.28", "Al 2.98 4.06 17.01", "Al 0.00 4.07 17.04", "Ru 1.50 2.02 17.39", "Ru 4.47 2.02 17.39", "Al 0.00 10.67 17.70", "Al 2.98 10.66 17.70", "Ru 4.48 8.56 18.00", "Ru 1.49 8.56 18.00", "Al 2.98 6.52 18.38", "Al 0.00 6.52 18.38", "Ru 4.47 4.51 19.07", "Ru 1.50 4.51 19.07", "Al 0.00 2.45 19.48", "Al 2.98 2.44 19.48", "Ru 1.49 0.34 19.73", "Ru 4.48 0.34 19.73", "Al 2.98 8.97 20.01", "Al 0.00 8.96 20.01", "Ru 4.46 6.87 20.51", "Ru 1.50 6.87 20.51", "Al 0.00 4.88 21.26", "Al 2.98 4.88 21.30", "Ru 1.49 2.88 21.60", "Ru 4.48 2.88 21.60", "Al 0.00 0.78 21.74", "Al 2.98 0.78 21.74", "Ru 1.50 9.37 22.04", "Ru 4.47 9.37 22.04", "Al 0.00 7.31 22.42", "Al 2.98 7.30 22.50", "Ru 1.47 5.46 23.54", "Ru 4.49 5.46 23.54", "Al 2.98 3.30 23.78", "Al 0.00 3.30 23.81", "Ru 4.47 1.15 23.82", "Ru 1.50 1.15 23.82", "Al 0.00 9.94 23.83", "Al 2.98 9.89 23.86"]}, "notes_on_the_results": {"doubts": ["The grains are distorted even in their middles (an atom's neighbours lie up to 0.20 Å from their places), so the two boundaries interact. ", "Its other forms may differ from it only in their grains' thickness.", "In r²SCAN the bicrystal is spin-polarised.", "In r²SCAN, PBEsol and RPBE the cleaved cell is spin-polarised."]}, "run_times": ["search for the boundary's low forms, on the learned potential NEP89 (in LAMMPS) and the learned potential PET-MAD, 2 runs: 438 to 803 s each on 16 vCPUs (AMD EPYC).", "r²SCAN relaxation of the bulk, in our DFT code (2 atoms): 21 s on 16 vCPUs (AMD EPYC).", "r²SCAN relaxation of one form of the boundary, with single points of it and of the perfect crystal, in our DFT code, 5 runs (56 to 124 atoms): 120 to 231 s each on 16 vCPUs (AMD EPYC).", "r²SCAN single points of the bicrystal and the perfect crystal, in our DFT code, 2 runs (116 to 124 atoms): 655 to 897 s each on 32 vCPUs (AMD EPYC).", "search for the weakest cut, on the learned potential PET-MAD (116 atoms): 102 s on 16 vCPUs (AMD EPYC).", "r²SCAN relaxation and single point of the cleaved cell, in our DFT code, 2 runs (116 atoms): 1,901 to 2,980 s each on 32 vCPUs (AMD EPYC).", "PBEsol relaxation of the bulk, in our DFT code (2 atoms): 11 s on 16 vCPUs (AMD EPYC).", "PBEsol single points of the bicrystal and the perfect crystal, in our DFT code (116 atoms): 309 s on 16 vCPUs (AMD EPYC).", "PBEsol single point of the cleaved cell, in our DFT code (116 atoms): 331 s on 32 vCPUs (AMD EPYC).", "RPBE relaxation of the bulk, in our DFT code (2 atoms): 16 s on 16 vCPUs (AMD EPYC).", "RPBE single points of the bicrystal and the perfect crystal, in our DFT code (116 atoms): 348 s on 16 vCPUs (AMD EPYC).", "RPBE single point of the cleaved cell, in our DFT code (116 atoms): 387 s on 32 vCPUs (AMD EPYC).", "r²SCAN single points of the bicrystal and the perfect crystal, in our DFT code (56 atoms): 645 s on 16 vCPUs (AMD EPYC)."]}